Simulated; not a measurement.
{"formula": "Zr2Pt3", "space_group": "Cmcm", "property": "orbital make-up of the electronic states", "method": {"name": "r²SCAN, with Löwdin's projections of the states", "program": "our DFT code", "known_error": "In our tests on 61 crystals, our DFT code and VASP agreed within 0.05 eV on a centre and 1 point on a share nine times in ten, but another choice of orbitals often changes a share by 10 to 60% of itself, and typically moves a centre by 0.1 eV, or by 0.3 for an early metal's d and 0.7 for a metal's p."}, "notes": ["Our DFT code projects the states on free atoms' orbitals, made orthogonal by Löwdin's method, and our own script averages over energy, so counts and shares are approximate.", "A shell's centre is the mean energy of the middle 80% of its filled states, over all its element's atoms, and its marks are the means around their 10% and 90% points. Its count includes its share of the bonds, so a formally empty shell has one too.", "Energies are from the Fermi level, and states are counted down to −12 eV, or −17 for Zr 4d. A shell may have gaps between its marks, so its centre is a mean and needn't be a level. Weight in a distant band can pull a mark far out, and the centre too.", "Densities of states are of both spins, and are converged to about 5%, except beside narrow peaks and in dips. Those at the Fermi level are averaged over about 0.1 eV, so beside a steep edge they take in its tail.", "The rest of the states lies in shells that aren't named, such as most elements' outer s, or in no orbital, as between the atoms. Most metals' empty p shells aren't projected on, so their neighbours' counts and shares take in part of that weight.", "These states are calculated without spin–orbit coupling, which would split Pt 5d."], "values": {"filled_shells": {"Zr 4d": {"electrons_per_atom": 2.9, "centre_eV": -3.09, "lower_mark_eV": -5.6, "upper_mark_eV": -0.5}, "Pt 5d": {"electrons_per_atom": 8.9, "centre_eV": -3.64, "lower_mark_eV": -5.3, "upper_mark_eV": -1.9}}, "states_at_the_fermi_level_per_eV_per_atom": 0.47, "mean_states_per_eV_per_atom_in_ranges_from_the_fermi_level": {"−1.5 to 0 eV": 0.52, "−0.3 to 0 eV": 0.48, "0 to 0.3 eV": 0.5, "0 to 1.5 eV": 0.63}, "shares_at_the_fermi_level_percent": {"Zr 4d": 52, "Pt 5d": 22, "the rest": 26}, "states_at_the_fermi_level_per_eV_per_atom_of_its_element": {"Zr 4d": 0.61, "Pt 5d": 0.18}}, "structure": {"cell": {"a": 14.725, "b": 4.973, "c": 4.91}, "sites": [["Zr", "8g", 0.1107, 0.2376, 0.25], ["Pt", "4c", 0, 0.7059, 0.25], ["Pt", "8g", 0.1953, 0.7318, 0.25]], "relaxed_in": "r²SCAN", "starting_structure": "a guess, made by putting other elements into a structure that a learned potential had relaxed, and scaling its cell"}, "ground_state": {"method": "r²SCAN", "program": "our DFT code", "energy_above_hull_meV_per_atom": 38, "magnetic_order": "none"}, "notes_on_the_results": {"notes": ["Within 1.5 eV of the Fermi level the density of states, per eV and atom and averaged over about 0.1 eV, is highest (0.97) at +1.05 eV. Within 1.5 eV of the Fermi level it is lowest (0.43) at the lower end of that range."]}, "run_times": {"this_property": ["Our DFT code, r²SCAN single point with density of states (10 atoms, 448 k-points, 14×14×14 k-mesh for the density of states): 41 s on 16 vCPUs (AMD EPYC)."]}}